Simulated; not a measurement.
{"formula": "Ba2Zr3O8", "space_group": "C2/m", "property": "band gap", "method": {"name": "HSE06, without phonons or spin–orbit coupling, but for the values that name the coupling", "program": "dft"}, "notes": ["HSE06's band edges were sought on its k-mesh, at points where the ground state's bands lie at or near their edges, and where its own levels pointed to a narrower gap. So a place that symmetry doesn't fix is usually taken from those bands, and is only rough.", "Coordinates of k are in the reciprocal axes of the conventional cell."], "values": {"band_gap_eV": 5.46, "gap_type": "indirect", "valence_top_at": "near k = (0, 0.44, 0)", "conduction_bottom_at": "near k = (0, 0.08, 0.5)", "least_direct_gap_eV": 5.69, "least_direct_gap_at": "Γ", "band_gap_with_spin_orbit_eV": 5.46}, "structure": {"cell": {"a": 12.541, "b": 6.629, "c": 5.563, "beta": 110.55}, "sites": [["Ba", "4i", 0.2814, 0, 0.8352], ["Zr", "2a", 0, 0, 0], ["Zr", "4h", 0, 0.2618, 0.5], ["O", "4i", 0.0912, 0, 0.4027], ["O", "4i", 0.3992, 0, 0.5273], ["O", "8j", 0.0957, 0.2146, 0.8858]], "relaxed_in": "r²SCAN", "starting_structure": "a guess, made by putting other elements into a known structure and scaling its cell"}, "ground_state": {"method": "r²SCAN", "program": "dft", "energy_above_hull_meV_per_atom": 91, "band_gap_eV": 4.4, "magnetic_order": "none"}, "notes_on_the_results": {"notes": ["Spin–orbit coupling doesn't change the gap in r²SCAN on this structure, and so is taken not to change HSE06's."], "on_the_method": {"known_error": "In our tests on crystals other than halides to which it gave 4 to 6 eV, HSE06 missed 14 measured band gaps by 0.4 eV on average, nearly always too narrow, and 28 edges of absorption by as much, either way."}}, "run_times": {"this_property": ["HSE06 single point with band energies (13 atoms, 30 k-points, bands at 10 k-points): 19 s on 16 vCPUs (AMD EPYC).", "r²SCAN+SOC single point with band energies (13 atoms, 48 k-points, with a search for the band edges over many further k-points): 16 s on 16 vCPUs (AMD EPYC).", "Together these used 9.3 vCPU-minutes.", "Of these, the runs added for a study of the band edges with spin–orbit coupling (methods run: r²SCAN+SOC) used 4.3 vCPU-minutes.", "A calculation may also rest on runs that weren't added for it."]}}